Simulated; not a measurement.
{"formula": "LaPd2Cu3", "space_group": "Cmmm", "property": "plasma frequency and Fermi velocity", "method": {"name": "r²SCAN", "program": "The DFT code and BoltzTraP2 26.3.1", "known_error": "In our tests on 28 metals, its plasma frequencies missed the measured ones by 13% in the median and were mostly too high, most of all in the magnets Fe and FeSn, at 1.7 and 2.6 times the measured."}, "notes": ["BoltzTraP2 interpolated the bands from 856 irreducible k-points. The sums over the Fermi surface are at 300 K, without spin–orbit coupling. The plasma frequency is Drude's, unscreened. All electrons are taken to have one mean free path λ, which isn't calculated. Correlations that make electrons heavier are left out."], "values": {"plasma_frequency_eV": 4.53, "rms_fermi_velocity_1e5_m_per_s": 6.39, "resistivity_times_mean_free_path_1e-16_ohm_m2": 16.0, "lowest_plasma_frequency_eV": 3.27, "highest_plasma_frequency_eV": 6.01, "resistivity_times_mean_free_path_along_best_axis_1e-16_ohm_m2": 9.75, "resistivity_times_mean_free_path_along_worst_axis_1e-16_ohm_m2": 27.4}, "structure": {"cell": {"a": 5.524, "b": 8.809, "c": 4.075}, "sites": [["La", "2a", 0, 0, 0], ["Pd", "4f", 0.25, 0.25, 0.5], ["Cu", "2c", 0.5, 0, 0.5], ["Cu", "4i", 0, 0.3471, 0]], "relaxed_in": "r²SCAN", "starting_structure": "a guess, made by putting other elements into another crystal's structure, and relaxing or resizing it with learned potentials"}, "ground_state": {"method": "r²SCAN", "program": "dft", "energy_above_hull_meV_per_atom": 0, "magnetic_order": "none"}, "notes_on_the_results": {"notes": ["The plasma frequency is 6.01 eV along c, 3.83 along b and 3.27 along a, with a root mean square of 4.53. On their own k-mesh, these sums have 0.32 states per eV and atom at the Fermi level.", "The resistivity times λ is 9.75 × 10⁻¹⁶ Ω m² along c, 20.5 along b and 27.4 along a, with a harmonic mean of 16.0."]}, "run_times": {"this_property": ["r²SCAN single point with band energies, 3 runs (6 atoms, 420 k-points): from 16 s (bands at 135 k-points) to 38 s (bands at 320 k-points) on 4 vCPUs (AMD EPYC), summing to 79 s.", "r²SCAN single point with band energies, 2 runs (6 atoms, 420 k-points): 12 s (bands at 347 k-points) and 13 s (bands at 856 k-points) on 16 vCPUs (AMD EPYC).", "BoltzTraP2, band interpolation and Boltzmann transport, 3 runs (6 atoms): from 5 s (4 bands, 135 irreducible k-points) to 11 s (4 bands, 856 irreducible k-points) on 4 vCPUs (AMD EPYC), summing to 23 s.", "Together these used 13 vCPU-minutes."]}}